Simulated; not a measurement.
{"conductor": "RhAl (CsCl type)", "fault": "antiphase boundary on (2 3 1), with the vector 1/2[1 -1 1]", "method": "Plane-wave PAW DFT, in r²SCAN, in a periodic cell.", "no_result": "This fault isn't stable in r²SCAN: as the cell relaxed, its two sides slid by 2.6 Å, into the perfect crystal.", "run_times": ["r²SCAN relaxation of the bulk, in the DFT code (2 atoms): 7 s on 16 vCPUs (AMD EPYC).", "r²SCAN relaxation of the faulted cell, in the DFT code (92 atoms): 160 s on 16 vCPUs (AMD EPYC).", "r²SCAN single points of the grains' perfect crystals, in the DFT code (2 atoms): 11 s on 16 vCPUs (AMD EPYC 9R45)."]}